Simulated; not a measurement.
{"subject": "Segregation of Au to the Σ13 (510)[001] symmetric tilt boundary of Mo (bcc)", "series": ["Guests at the Σ13 (510)[001] symmetric tilt boundary of Mo (bcc), in which the guest changes", "Au at the grain boundaries of Mo (bcc), in which the boundary changes", "Au at the Σ13 (510)[001] symmetric tilt boundary of bcc metals, in which the host changes"], "method": "Plane-wave PAW r²SCAN, at a cutoff of 450 eV, with no spin–orbit coupling, zero-point energy or entropy. The periodic cell has 126 sites and one guest for every 0.76 nm² of the boundary, 9.3 Å from its images. Its size is fixed, and its second boundary, whose atoms are held, is 13.2 Å away. The learned potential PET-MAD proposed forms at the boundary from 22 starts. r²SCAN relaxed 6 of those forms, mostly the likeliest to be lowest. The perfect crystal, in a cell of 128 sites, was searched likewise. The starts had the guest both on sites and in holes, and an atom that it replaces goes to the perfect crystal. A guest beside a vacancy wasn't tried, and a large one may lie lower there. Relaxations ran to 0.015 eV/Å, looser than the program's default, on 6 k-points with a Gaussian smearing of 0.25 eV. Each energy is a single point on 30 k-points, at a smearing of 0.15 eV, with a search for lower electronic states, extrapolated to no smearing. In those the program solves a few k-points and interpolates to the rest, which isn't its default, and the search's trials take a coarser mesh. The other cells' meshes are about as dense. The other methods are such single points on r²SCAN's lowest structures, scaled to their own volume of Mo: PBEsol (330 eV, lengths × 0.9932) and RPBE (330 eV, lengths × 1.008). Neighbours are an element's atoms up to 1.25 times as far as its nearest. A segregation energy is a form's energy less that of the guest's lowest form in the perfect crystal, so a negative one means that the boundary binds it. Whether the guest would dissolve or precipitate isn't tested.", "known_errors": "In our tests on 14 cases in metals, twice the area moved the lowest segregation energy by 0.04 eV on average (6% of the mean size, and at most 0.20 eV), and the change in the work of separation by 0.05 eV on average (5% of the mean size, and at most 0.39 eV). Harder searches on other potentials found a form over 0.05 eV lower, in the bulk or at the boundary, in none of 40 random cases, and on the faces in 1 of 40.", "lab_check": "This sort missed its lab check, of segregation energies in metals. Differences between guests' enthalpies in one metal were off by 0.43 eV, or 139% of their measured size. The median of three of our higher-energy boundaries stood for a polycrystal. Ours is the lowest site's energy at 0 K, while a measurement is made hot, and averages over many sites.", "clean_boundary": {"method": "r²SCAN", "crystal": "bcc", "sigma": 13, "disorientation_deg": 22.62, "energy_J_m2": 1.951, "excess_volume_A": 0.21, "work_of_separation_J_m2": 4.9, "roomiest_hole_radius_A": 2.31, "roomiest_hole_radius_in_the_bulk_A": 1.76, "repeat_in_coincidence_cells": 1, "found_by": "A search of 3,068 trials on interatomic potentials, ranked by the learned PET-MAD, varied the grains' slide, the boundary's number of atoms and its repeat, at the crystal's composition. r²SCAN relaxed the lowest candidates, and this is the lowest of those that ended soundly, or the simplest that ties with it."}, "in_the_perfect_crystal": [{"form": "in place of Mo", "r²SCAN": {"site_without_the_guest": {"neighbours": "14 Mo at a mean 2.91 Å", "Voronoi_volume_A3": 15.6}, "guest_to_neighbours_A": {"Mo": [2.8, 2.8, 2.8, 2.8, 2.8, 2.8, 2.8, 2.8, 3.11, 3.11, 3.11, 3.11, 3.11, 3.11]}, "guest_Voronoi_volume_A3": 16.3, "largest_move_of_the_host_A": 0.07, "guest_Bader_charge_e": -1.15}}], "at_the_boundary": [{"form": "in place of Mo, on the plane (the roomiest site)", "such_places_per_nm2": 3.95, "r²SCAN": {"site_without_the_guest": {"neighbours": "15 Mo at a mean 3.09 Å", "Voronoi_volume_A3": 18.9}, "guest_to_neighbours_A": {"Mo": [2.91, 2.91, 2.92, 2.92, 3.06, 3.06, 3.06, 3.06, 3.07, 3.07, 3.11, 3.12, 3.37, 3.61, 3.61]}, "guest_Voronoi_volume_A3": 19.5, "largest_move_of_the_host_A": 0.08, "guest_Bader_charge_e": -0.97, "segregation_energy_eV": -1.32}}, {"form": "in place of Mo, 2.2 Å from the plane", "such_places_per_nm2": 7.9, "r²SCAN": {"site_without_the_guest": {"neighbours": "12 Mo at a mean 2.89 Å", "Voronoi_volume_A3": 16.5}, "guest_to_neighbours_A": {"Mo": [2.73, 2.73, 2.75, 2.76, 2.77, 2.87, 2.88, 3.07, 3.08, 3.12, 3.12, 3.38]}, "guest_Voronoi_volume_A3": 17.6, "largest_move_of_the_host_A": 0.22, "guest_Bader_charge_e": -1.13, "segregation_energy_eV": -0.92}}, {"form": "in place of Mo, 1.3 Å from the plane", "such_places_per_nm2": 7.9, "r²SCAN": {"site_without_the_guest": {"neighbours": "10 Mo at a mean 2.78 Å", "Voronoi_volume_A3": 16.1}, "guest_to_neighbours_A": {"Mo": [2.58, 2.66, 2.66, 2.73, 2.73, 2.81, 2.82, 2.89, 3.12, 3.13]}, "guest_Voronoi_volume_A3": 16.8, "largest_move_of_the_host_A": 0.11, "guest_Bader_charge_e": -1.16, "segregation_energy_eV": -0.81}}, {"form": "in place of Mo, 1.6 Å from the plane", "such_places_per_nm2": 7.9, "r²SCAN": {"site_without_the_guest": {"neighbours": "14 Mo at a mean 2.93 Å", "Voronoi_volume_A3": 16.0}, "guest_to_neighbours_A": {"Mo": [2.74, 2.74, 2.78, 2.78, 2.81, 2.89, 2.89, 3.0, 3.01, 3.09, 3.13, 3.13, 3.35, 3.41]}, "guest_Voronoi_volume_A3": 17.0, "largest_move_of_the_host_A": 0.23, "guest_Bader_charge_e": -1.11, "segregation_energy_eV": -0.49}}, {"form": "in place of Mo, 3.0 Å from the plane", "such_places_per_nm2": 7.9, "r²SCAN": {"site_without_the_guest": {"neighbours": "14 Mo at a mean 2.90 Å", "Voronoi_volume_A3": 15.4}, "guest_to_neighbours_A": {"Mo": [2.72, 2.73, 2.76, 2.77, 2.79, 2.8, 2.88, 2.88, 2.88, 2.94, 3.1, 3.13, 3.14]}, "guest_Voronoi_volume_A3": 16.1, "largest_move_of_the_host_A": 0.12, "guest_Bader_charge_e": -1.16, "segregation_energy_eV": -0.27}}, {"form": "in place of Mo, on the plane (the tightest site)", "such_places_per_nm2": 3.95, "r²SCAN": {"site_without_the_guest": {"neighbours": "13 Mo at a mean 2.84 Å", "Voronoi_volume_A3": 15.0}, "guest_to_neighbours_A": {"Mo": [2.72, 2.73, 2.73, 2.73, 2.77, 2.77, 2.78, 2.78, 2.92, 2.92, 3.12, 3.15, 3.15]}, "guest_Voronoi_volume_A3": 15.7, "largest_move_of_the_host_A": 0.09, "guest_Bader_charge_e": -1.2, "segregation_energy_eV": -0.25}}], "lowest_form": {"segregation_energy_eV": {"r²SCAN": -1.32, "PBEsol": -1.27, "RPBE": -1.29}, "agreement": "The methods agree on the sign. In r²SCAN, PBEsol and RPBE the boundary binds the guest. They span 0.05 eV, or 4% of the largest."}, "cohesion": {"method": "The cell is parted at the weakest cut that was found for the clean boundary (others may be as weak) by 13 Å of vacuum, with a dipole correction, and relaxed. The change in the work of separation is the guest's energy on the faces less that in its lowest form at the boundary (Rice and Wang's measure), so a positive one strengthens it and a negative one embrittles it. This is ideal brittle parting, with no plasticity, and it matters only as far as the guest gathers there. r²SCAN relaxed 3 of the potential's forms on the faces.", "lab_check": "This sort passed its lab check, of the sign of a guest's effect on cohesion in metals. Most of those measurements are loose, and the size of the change is unchecked.", "with_the_guest_in_its_lowest_form_on_or_just_under_either_face": {"form": "in place of Mo, 0.3 Å beneath the outermost plane of a face, though open to the vacuum", "r²SCAN": {"site_without_the_guest": {"neighbours": "9 Mo at a mean 2.90 Å"}, "guest_to_neighbours_A": {"Mo": [2.78, 2.78, 2.81, 2.81, 3.09, 3.09, 3.09, 3.14, 3.26]}, "largest_move_of_the_host_A": 0.13, "guest_Bader_charge_e": -0.92, "change_in_work_function_eV": 0.08, "segregation_energy_eV": -2.68}, "change_in_work_of_separation_eV_per_guest": {"r²SCAN": -1.36, "PBEsol": -1.28, "RPBE": -1.31}, "at_this_coverage": {"r²SCAN": {"J_m2": -0.29, "percent_of_the_clean_work": -5.9}}, "agreement": "The methods agree on the sign. In r²SCAN, PBEsol and RPBE it lowers the work of separation of the boundary. They span 0.08 eV, or 6% of the largest."}, "with_the_guest_left_where_that_cut_finds_it": "the same form"}, "structure": {"about": "The lowest form at the boundary, relaxed in r²SCAN, in Å, from the guest outwards. The boundary is normal to z.", "cell": [[4.726, 8.033, 0.0], [-4.726, 8.033, 0.0], [0.0, 0.0, 26.383]], "atoms": "Au 0.00 0.00 0.00; Mo 1.57 0.92 -2.26; Mo -1.58 0.92 2.26; Mo 1.59 0.92 2.26; Mo -1.60 0.92 -2.26; Mo 1.58 -2.04 -1.63; Mo -1.58 -2.04 1.63; Mo 1.59 -2.04 1.63; Mo -1.59 -2.04 -1.63; Mo -0.02 2.79 -1.27; Mo 0.01 2.79 1.27; Mo 3.10 -0.26 0.00; Mo -3.11 -0.26 0.00; Mo 0.00 -3.37 0.00; Mo -0.01 -0.87 -3.50; Mo 0.00 -0.87 3.50; Mo -0.01 2.20 -4.19; Mo 0.00 2.20 4.19; Mo 3.15 -0.85 -3.48; Mo -3.15 -0.86 3.48; Mo 3.16 -0.86 3.48; Mo -3.16 -0.85 -3.47; Mo 1.58 4.62 0.00; Mo -1.59 4.62 0.00; Mo -0.01 -3.94 -2.98; Mo 0.00 -3.94 2.98; Mo 1.56 4.09 -2.98; Mo -1.57 4.09 2.98; Mo 1.57 4.09 2.98; Mo -1.58 4.09 -2.98; Mo 1.57 0.37 -5.36; Mo -1.58 0.37 5.36; Mo 1.58 0.37 5.36; Mo -1.59 0.37 -5.36; Mo 1.56 -5.26 -1.26; Mo -1.57 -5.26 1.27; Mo 1.58 -5.26 1.27; Mo -1.59 -5.26 -1.27; Mo 3.15 2.21 -4.18; Mo -3.15 2.21 4.18; Mo 3.16 2.21 4.18; Mo -3.17 2.21 -4.18; Mo 1.57 -2.71 -4.76; Mo 1.58 -2.71 4.76; Mo -1.58 -2.71 4.76; Mo -1.59 -2.71 -4.76; Mo 0.00 5.99 -1.60; Mo 0.00 5.99 1.60; Mo -0.01 -1.48 -6.61; Mo 0.00 -1.48 6.61; Mo 1.57 3.47 -6.00; Mo 1.58 3.47 6.00; Mo -1.57 3.47 6.00; Mo -1.58 3.47 -6.00; Mo -0.01 5.33 -4.75; Mo 0.00 5.33 4.75; Mo -0.01 1.60 -7.22; Mo 0.00 1.60 7.22; Mo -0.01 -7.11 -2.20; Mo 0.01 -7.11 2.20; Mo 3.14 -1.48 -6.61; Mo -3.15 -1.48 6.61; Mo 3.15 -1.48 6.61; Mo -3.16 -1.48 -6.61; Mo -0.01 -4.57 -6.00; Mo 0.00 -4.57 6.00; Mo 3.14 1.60 -7.21; Mo -3.15 1.60 7.21; Mo 3.15 1.60 7.21; Mo -3.16 1.60 -7.21; Mo 1.57 -0.26 -8.46; Mo -1.58 -0.26 8.46; Mo 1.58 -0.26 8.46; Mo -1.58 -0.26 -8.46; Mo 1.57 -3.34 -7.87; Mo -1.58 -3.34 -7.87; Mo -1.58 -3.34 7.87; Mo 1.58 -3.34 7.87; Mo -0.01 4.70 -7.87; Mo 0.00 4.70 7.87; Mo -0.01 -7.66 -5.34; Mo 0.00 -7.66 5.34; Mo 1.57 2.86 -9.03; Mo 1.58 2.86 9.03; Mo -1.58 2.86 9.03; Mo -1.58 2.86 -9.03; Mo 0.00 -2.11 -9.74; Mo 0.00 -2.11 9.74; Mo 0.00 0.97 -10.22; Mo 0.00 0.97 10.22; Mo -0.01 -5.17 -9.03; Mo 0.00 -5.17 9.03; Mo 3.15 -2.11 -9.74; Mo 3.15 -2.11 9.74; Mo -3.15 -2.11 9.74; Mo -3.16 -2.11 -9.74; Mo 3.15 0.97 -10.22; Mo 3.15 0.97 10.22; Mo -3.15 0.97 10.22; Mo -3.16 0.97 -10.22; Mo 0.00 7.77 8.46; Mo -0.01 7.77 -8.46; Mo 1.57 -0.91 -11.59; Mo 1.57 -0.91 11.59; Mo -1.58 -0.91 -11.59; Mo -1.58 -0.91 11.59; Mo 0.00 4.14 -11.00; Mo 0.00 4.14 11.01; Mo 1.57 -3.89 -11.01; Mo -1.58 -3.89 -11.00; Mo 1.57 -3.89 11.01; Mo -1.58 -3.89 11.01; Mo 1.57 2.29 -11.92; Mo 1.57 2.29 11.92; Mo -1.58 2.29 -11.92; Mo -1.58 2.29 11.92; Mo 0.00 0.45 -13.19; Mo 0.00 -5.74 -11.92; Mo 0.00 -5.74 11.92; Mo 0.00 -2.70 -13.19; Mo 3.15 0.45 -13.19; Mo -3.15 0.45 -13.19; Mo 0.00 7.12 -11.59; Mo 0.00 7.12 11.59; Mo 1.57 5.34 -13.19; Mo -1.58 5.34 -13.19"}, "run_times": ["relaxations with the learned potential PET-MAD, which propose the guest's sites, 3 runs (126 to 128 atoms): 91 to 115 s each on 16 vCPUs (AMD EPYC, Intel Xeon).", "r²SCAN relaxation, 12 runs (126 to 129 atoms): 177 to 2,006 s each on 8 vCPUs (AMD EPYC, Intel Xeon).", "r²SCAN single point, with a search for lower electronic states, in the DFT code, 2 runs (128 atoms): 340 to 561 s each on 16 vCPUs (AMD EPYC, Intel Xeon).", "PBEsol stresses of the perfect crystal, for its lattice, in the DFT code (1 atoms): 5 s on 16 vCPUs (AMD EPYC).", "PBEsol single point, with a search for lower electronic states, in the DFT code, 3 runs (126 to 128 atoms): 21 to 36 s each on one H100.", "PBEsol single point, with a search for lower electronic states, in the DFT code, 2 runs (126 to 128 atoms): 21 to 24 s each on one H200.", "RPBE stresses of the perfect crystal, for its lattice, in the DFT code (1 atoms): 4 s on 16 vCPUs (AMD EPYC).", "RPBE single point, with a search for lower electronic states, in the DFT code, 4 runs (126 to 128 atoms): 17 to 29 s each on one H100.", "r²SCAN single point, with a search for lower electronic states, in the DFT code, 2 runs (126 atoms): 40 to 65 s each on one H200.", "r²SCAN single point, with a search for lower electronic states, in the DFT code, 8 runs (126 atoms): 42 to 80 s each on one H100.", "PBEsol single point, with a search for lower electronic states, in the DFT code (126 atoms): 283 s on 16 vCPUs (AMD EPYC).", "RPBE single point, with a search for lower electronic states, in the DFT code (126 atoms): 369 s on 16 vCPUs (Intel Xeon).", "r²SCAN relaxation (126 atoms): 16 s on one H200.", "r²SCAN relaxation, 4 runs (126 to 127 atoms): 18 to 28 s each on one H100.", "RPBE single point, with a search for lower electronic states, in the DFT code (126 atoms): 27 s on one H200."]}